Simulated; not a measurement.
{"formula": "FrAlH2", "space_group": "Cmcm", "property": "Bader charges", "method": {"name": "r²SCAN, with Bader's analysis of the density", "program": "our DFT code", "known_error": "In our tests on over 100 crystals, our DFT code's and VASP's mean charges of an element differed by 0.01 e in the median, and by about 0.3 e at most, in perchlorates, where our DFT code's match a calculation with all the electrons."}, "notes": ["A Bader charge is not an oxidation state: in a salt it's usually smaller, and in an alloy it also counts how the atoms share the space.", "Our own script averages the atoms' charges, and gives any maximum of the density on a bond between two like atoms of a non-metal or metalloid to those atoms.", "The values leave out spin–orbit coupling.", "The remaining notes are on the crystal's structure and ground state.", "Nearly all the compounds of Fr from which the hull is built are copies of like elements' compounds, so a missing competing phase is likelier than usual."], "values": {"mean_charges_e": {"Fr": 0.8, "Al": 0.83, "H": -0.81}, "mean_basin_volumes_Å3": {"Fr": 45.5, "Al": 21.4, "H": 15.7}}, "structure": {"cell": {"a": 6.24, "b": 13.089, "c": 4.896}, "sites": [["Fr", "4c", 0, 0.1481, 0.25], ["Al", "4c", 0, 0.4538, 0.25], ["H", "8g", 0.2042, 0.3709, 0.25]], "relaxed_in": "r²SCAN", "starting_structure": "a guess, made by putting other elements into another crystal's structure, with its cell estimated from like compounds, by learned potentials and a fit to DFT's volumes"}, "ground_state": {"method": "r²SCAN", "program": "our DFT code", "energy_above_hull_meV_per_atom": 9, "magnetic_order": "none"}, "notes_on_the_results": {"notes": ["The remaining notes are on the crystal's structure and ground state.", "At its size, the gap in r²SCAN is typically 20 to 40% too narrow, by our tests, and can be under half the real one."]}, "run_times": {"this_property": ["Our DFT code, r²SCAN single point with Bader charges (8 atoms, 192 k-points): 18 s on 4 vCPUs (Intel Xeon)."]}}